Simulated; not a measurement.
{"formula": "LuY3O6", "space_group": "C2", "property": "dielectric response", "method": {"name": "r²SCAN perturbation theory, at 0 K", "program": "dft", "known_error": "In our tests against measurements, in r²SCAN, electronic permittivities of main-group and closed-shell compounds were typically 4% too high (65 crystals), and static ones under 20 were 4% off (85, mostly measured at room temperature)."}, "notes": ["The indices and the reflectance, at normal incidence, hold well below the gap and above the vibrations, and the polarisability is by Clausius and Mossotti's relation. A single permittivity is a mean over directions, and the single index and the reflectance follow from the mean electronic permittivity. The principal indices are listed lowest first, and the birefringence is their spread.", "Tensors have x along a and y in the plane of a and b, and a Born tensor is that of the atom at its site's listed position, with a row for each direction of the field. An element's sites are numbered in the structure's order.", "The listed frequencies are harmonic, at Γ and transverse, with each degenerate set given once. Stability away from Γ wasn't calculated.", "The static permittivity is for a cell that keeps its shape, so it leaves out any part from a piezoelectric strain.", "The remaining notes are on the crystal's structure and ground state.", "The gap in r²SCAN is typically 20 to 30% too narrow, by our tests."], "structure": {"cell": {"a": 14.913, "b": 10.548, "c": 10.543, "beta": 134.99}, "sites": [["Lu", "2a", 0, 0, 0], ["Lu", "2a", 0, 0.498, 0], ["Lu", "4c", 0.249, 0.2819, 0.2166], ["Y", "2b", 0, 0.0636, 0.5], ["Y", "2b", 0, 0.5656, 0.5], ["Y", "4c", 0.0009, 0.2808, 0.2478], ["Y", "4c", 0.0005, 0.7827, 0.7504], ["Y", "4c", 0.2174, 0.5319, 0.4671], ["Y", "4c", 0.2187, 0.0319, 0.969], ["Y", "4c", 0.249, 0.7819, 0.2809], ["O", "4c", 0.0959, 0.6501, 0.2038], ["O", "4c", 0.0981, 0.4119, 0.4879], ["O", "4c", 0.0995, 0.1517, 0.995], ["O", "4c", 0.1017, 0.9104, 0.7087], ["O", "4c", 0.128, 0.9249, 0.2778], ["O", "4c", 0.1285, 0.423, 0.9793], ["O", "4c", 0.1301, 0.1409, 0.4787], ["O", "4c", 0.1305, 0.6427, 0.7814], ["O", "4c", 0.1395, 0.8818, 0.0202], ["O", "4c", 0.1409, 0.1842, 0.7626], ["O", "4c", 0.1417, 0.3798, 0.2587], ["O", "4c", 0.1432, 0.6863, 0.5239]], "relaxed_in": "r²SCAN", "starting_structure": "a guess, made by putting other elements into another crystal's structure, and relaxing or resizing it with learned potentials"}, "values": {"static_permittivity": 12.8, "electronic_permittivity": 3.78, "ionic_permittivity": 9.01, "refractive_index": 1.94, "principal_refractive_indices": [1.943, 1.944, 1.945], "birefringence": 0.002, "reflectance_below_the_gap": 0.103, "electronic_polarisability_Å3_per_formula_unit": 16.8, "static_permittivity_tensor": [[12.8, 0, 0], [0, 12.7, 0], [0, 0, 12.8]], "electronic_permittivity_tensor": [[3.78, 0, 0], [0, 3.77, 0], [0, 0, 3.78]], "born_charges_e": [{"site": "Lu1", "mean": 3.52, "tensor": [[3.96, 0, -0.11], [0, 3.38, 0], [-0.15, 0, 3.21]]}, {"site": "Lu2", "mean": 3.51, "tensor": [[3.22, 0, -0.18], [0, 3.36, 0], [-0.13, 0, 3.95]]}, {"site": "Lu3", "mean": 3.52, "tensor": [[3.57, -0.28, 0.24], [-0.25, 3.43, -0.25], [0.24, -0.28, 3.54]]}, {"site": "Y1", "mean": 3.64, "tensor": [[3.36, 0, -0.14], [0, 3.5, 0], [-0.1, 0, 4.06]]}, {"site": "Y2", "mean": 3.63, "tensor": [[4.04, 0, -0.12], [0, 3.49, 0], [-0.16, 0, 3.37]]}, {"site": "Y3", "mean": 3.78, "tensor": [[3.36, 0.63, -0.01], [0.62, 3.76, 0], [-0.03, -0.04, 4.23]]}, {"site": "Y4", "mean": 3.78, "tensor": [[4.22, -0.04, -0.03], [0.01, 3.76, 0.62], [-0.01, 0.63, 3.36]]}, {"site": "Y5", "mean": 3.64, "tensor": [[3.52, 0.24, -0.04], [0.27, 3.84, -0.24], [-0.04, -0.21, 3.56]]}, {"site": "Y6", "mean": 3.64, "tensor": [[3.54, -0.24, -0.05], [-0.27, 3.87, 0.29], [-0.06, 0.28, 3.5]]}, {"site": "Y7", "mean": 3.64, "tensor": [[3.66, -0.28, 0.19], [-0.25, 3.56, -0.25], [0.19, -0.28, 3.7]]}, {"site": "O1", "mean": -2.42, "tensor": [[-2.22, 0.04, 0], [-0.01, -2.67, -0.25], [-0.03, -0.36, -2.36]]}, {"site": "O2", "mean": -2.44, "tensor": [[-2.37, 0.33, -0.03], [0.24, -2.68, 0.01], [0, -0.03, -2.28]]}, {"site": "O3", "mean": -2.4, "tensor": [[-2.32, -0.38, -0.08], [-0.26, -2.65, -0.05], [-0.03, -0.01, -2.22]]}, {"site": "O4", "mean": -2.42, "tensor": [[-2.28, 0.02, -0.03], [0.05, -2.66, 0.25], [-0.07, 0.35, -2.33]]}, {"site": "O5", "mean": -2.42, "tensor": [[-2.28, -0.1, -0.13], [-0.14, -2.26, -0.2], [-0.18, -0.1, -2.73]]}, {"site": "O6", "mean": -2.42, "tensor": [[-2.71, -0.11, -0.18], [-0.21, -2.25, -0.13], [-0.14, -0.08, -2.29]]}, {"site": "O7", "mean": -2.45, "tensor": [[-2.73, 0.12, -0.18], [0.21, -2.3, 0.15], [-0.14, 0.1, -2.33]]}, {"site": "O8", "mean": -2.44, "tensor": [[-2.33, 0.08, -0.15], [0.14, -2.29, 0.23], [-0.18, 0.13, -2.71]]}, {"site": "O9", "mean": -2.44, "tensor": [[-2.29, -0.08, 0.15], [-0.12, -2.35, 0.17], [0.24, 0.16, -2.69]]}, {"site": "O10", "mean": -2.44, "tensor": [[-2.71, -0.16, 0.24], [-0.17, -2.35, 0.15], [0.15, 0.09, -2.27]]}, {"site": "O11", "mean": -2.42, "tensor": [[-2.69, 0.19, 0.25], [0.21, -2.32, -0.11], [0.13, -0.06, -2.25]]}, {"site": "O12", "mean": -2.42, "tensor": [[-2.24, 0.07, 0.13], [0.14, -2.31, -0.21], [0.25, -0.19, -2.71]]}], "infrared_active_frequencies_cm-1": [101, 104, 104, 107, 109, 115, 116, 117, 117, 119, 122, 127, 135, 136, 142, 151, 152, 153, 155, 157, 160, 161, 165, 171, 178, 180, 183, 185, 187, 192, 196, 215, 220, 222, 224, 227, 228, 230, 235, 236, 240, 240, 281, 281, 284, 285, 290, 295, 309, 310, 313, 313, 316, 316, 319, 321, 322, 325, 325, 327, 328, 332, 332, 348, 349, 350, 351, 351, 354, 355, 359, 361, 363, 367, 367, 377, 381, 382, 382, 385, 392, 398, 399, 400, 401, 411, 413, 414, 428, 436, 438, 438, 444, 456, 461, 462, 470, 470, 470, 487, 488, 489, 514, 530, 532, 535, 559, 560, 563, 568, 575, 576, 589, 591, 595, 597, 598], "permittivity_that_each_adds": [0.01, 0.0, 0.0, 0.01, 0.0, 0.0, 0.0, 0.0, 0.01, 0.0, 0.0, 0.0, 0.0, 0.0, 0.01, 0.01, 0.0, 0.0, 0.0, 0.0, 0.01, 0.0, 0.03, 0.01, 0.0, 0.0, 0.01, 0.01, 0.0, 0.01, 0.0, 0.02, 0.02, 0.01, 0.0, 0.04, 0.0, 0.0, 0.04, 0.04, 0.11, 0.0, 0.39, 0.14, 1.26, 0.21, 1.07, 0.99, 0.01, 0.01, 0.02, 0.02, 0.21, 0.0, 0.01, 0.09, 0.04, 0.0, 0.35, 0.16, 0.37, 0.02, 0.46, 0.02, 0.0, 0.0, 0.01, 0.02, 0.01, 0.0, 0.0, 0.01, 0.75, 0.79, 0.86, 0.02, 0.01, 0.0, 0.01, 0.01, 0.0, 0.0, 0.01, 0.0, 0.0, 0.02, 0.02, 0.01, 0.0, 0.0, 0.0, 0.0, 0.0, 0.01, 0.02, 0.01, 0.0, 0.0, 0.0, 0.0, 0.0, 0.0, 0.0, 0.0, 0.0, 0.0, 0.03, 0.04, 0.04, 0.0, 0.0, 0.0, 0.0, 0.0, 0.0, 0.0, 0.0], "other_optical_frequencies_cm-1": [], "highest_polar_longitudinal_frequency_cm-1": 622}, "ground_state": {"method": "r²SCAN", "program": "dft", "energy_above_hull_meV_per_atom": 2, "magnetic_order": "none"}, "notes_on_the_results": {"notes": ["Of the 9.01 that the ions add to the mean permittivity, 1.26 comes from the vibration at 284 cm⁻¹ (kinetic energy 74% O and 23% Y), 1.07 from that at 290 cm⁻¹ (69% O and 29% Y) and 0.99 from that at 295 cm⁻¹ (60% O and 40% Y). The lowest vibration that adds 0.1 or more is at 240 cm⁻¹ (81% Y and 19% O), and adds 0.11. The polar vibrations' mean frequency, weighted by what each adds and taken over inverse squares, is 310 cm⁻¹. That leaves out those under 165 cm⁻¹, which together add only 0.10.", "The lowest optical vibration's kinetic energy is 72% Lu and 23% Y, and the highest one's 96% O."]}, "run_times": {"this_property": ["r²SCAN DFPT Γ-point phonons, permittivity and Born charges with their ground state (40 atoms, 24 k-points, further k-points of its own for the field's response): 5.0 min on 16 vCPUs (AMD EPYC)."]}}